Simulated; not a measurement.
{"property": "nucleation of a metal on a surface: a small cluster, flat against heaped", "metal": "Cu", "atoms": 5, "substrate": "bare bixbyite In₂O₃(111)", "series": ["Cu clusters on bare bixbyite In₂O₃(111), by the number of atoms", "Clusters of 5 atoms on bare bixbyite In₂O₃(111), by the metal", "Clusters of 5 Cu atoms, by the substrate"], "slab": "The slab was cut from the bulk crystal, with 3 trilayers, of which the lowest is held. Its back is bare and relaxed. Its cell has 120 atoms. A metal can give electrons to this oxide's low empty band. Its energies would then depend more on the cell, the k-mesh and any self-trapping, which weren't tested here.", "method": "Plane-wave PAW DFT, with a dipole correction, a 2×2 k-mesh and 0.03 eV of Gaussian smearing, from which the energies are extrapolated to none. r²SCAN+rVV10 (cutoff 570 eV) chose the structures. PBEsol (510 eV) and rev-vdW-DF2 (510 eV) relaxed those again wherever they give a value, with no wider search. All are on r²SCAN+rVV10's lattice. In the DFT code each final energy had a search for lower electronic states with collinear spins, which doesn't try every magnetic order. There is no spin–orbit, zero-point or thermal term, and no vibrations were calculated. The free atom is in each method's lowest state, which needn't be the real atom's.", "search": "The learned potentials PET-MAD-S v1.6.0 and PET-OMat-S v1.0.0 (with D3) and a third one relaxed 470 random, grown and altered starts, and any that split or came within 4.3 Å of its periodic image was dropped. r²SCAN+rVV10 at 450 eV on a 1×1 k-mesh shifted off Γ began to relax 24 of their low structures, and went on with 6, of which 3 had the full settings. A potential also chose some of the relaxations' steps, but every structure here ends on DFT's own forces (at most 0.06 eV/Å, or 0.08 in the other relaxed methods).", "definitions": "A cluster is heaped if an atom sits on top of others, or stands over 1.2 Å above one and clearly further from the slab, so an upright one counts. Any other is called flat, and can be tilted, puckered or even three-dimensional. Either may be a saddle. One under which a bond of the slab has parted counts apart, as reacted. Reactions, alloying and defects weren't searched for. But for their difference, the energies are of the lower of flat and heaped, and a positive binding is a gain.", "known_errors": "This method missed our own marks against measurements. In r²SCAN+rVV10, dimers' binding on metals had a median error of 47% (0.09 eV; always guessing the measured median gives 34%), too strong in 6 of 14, with the right sign in 10 of 11 changes over 0.1 eV. Lone atoms' binding, nearly all on metals, had a median error of 26% (0.53 eV; always guessing the measured median gives 15%), too strong in 21 of 26, with the right sign in 48 of 62 changes over 0.1 eV. Whether the flat cluster of six is the lower gave the observed wetting in 50 of 59 pairs, and wrongly said 'wets' in 9 and 'does not wet' in 0, while guessing that metals alone are wetted gets 50. No nitride, silica or passivated face was among these. A search of twice the effort from another seed, on 25 random pairs of this sort, ended over 0.1 eV lower for 8 of 129 structures and as much higher for 1 (by at most 1.2 eV, or 11% of that one's binding against free atoms). It found 6 forms that the first hadn't, and missed 3. With a denser mesh (and a metal one layer thicker) or a wider sheet, the binding per atom of 12 clusters of four against free atoms moved by at most 0.09 eV (2%). Heaped less flat moved by at most 0.11 eV (10% of its mean size), but for one case whose new search missed the lowest heap, by 2.0 eV.", "doubts": ["Some of these results are doubtful; see the notes after them."], "energies_eV": {"heaped less flat, for the whole cluster (positive if flat is lower)": {"r²SCAN+rVV10": 0.06, "PBEsol": -0.13, "rev-vdW-DF2": -0.22}, "binding per atom, against lone adatoms": {"r²SCAN+rVV10": 0.17, "PBEsol": 0.0, "rev-vdW-DF2": 0.02}, "binding of the last atom, against a lone adatom": {"r²SCAN+rVV10": 0.2, "PBEsol": -0.16, "rev-vdW-DF2": -0.23}, "energy per atom over the bulk metal": {"r²SCAN+rVV10": 1.11, "PBEsol": 1.05, "rev-vdW-DF2": 0.89}, "binding per atom, against free atoms": {"r²SCAN+rVV10": 3.02, "PBEsol": 3.03, "rev-vdW-DF2": 2.71}, "binding against two clusters, of 3 and 2 atoms": {"r²SCAN+rVV10": 0.78, "PBEsol": 0.86, "rev-vdW-DF2": 0.74}}, "agreement_on_the_sign": {"heaped less flat, for the whole cluster (positive if flat is lower)": "the methods disagree", "binding per atom, against lone adatoms": "too close to tell, as a value is within 0.04 eV of zero"}, "structures_in_r²SCAN+rVV10": {"surface_cell_ang": [[14.32, 0.0], [-7.16, 12.4]], "flat": {"shape": "planar", "raised_atoms": 0, "distances_between_neighbours_ang": [2.33, 2.33, 2.33, 2.39, 2.42, 2.43, 2.54], "each_atom's_nearest_in_the_slab_ang": ["O 1.86", "O 1.94", "O 1.97", "In 3.29", "O 1.99"], "heights_over_the_clean_slab's_highest_atom_but_H_ang": [1.36, 1.21, 1.16, 1.47, 1.08], "largest_move_of_a_slab_atom_but_H_ang": 0.2, "bader_charge_e": 0.75, "atoms'_Hirshfeld_moments_muB": [0.0, 0.0, 0.0, 0.0, 0.0], "moment_of_the_cell_muB": 0.0, "work_function_eV": 4.3, "binding_within_the_cluster_lifted_off_and_frozen_eV": 9.12, "binding_of_that_frozen_cluster_to_the_slab_eV": 6.0, "distance_to_its_periodic_image_ang": 9.5, "atoms_from_its_middle_ang": ["Cu -1.25 -1.20 0.10", "Cu 1.28 -1.22 -0.04", "Cu 2.39 0.84 -0.09", "Cu -0.01 0.77 0.22", "Cu -2.41 0.80 -0.18"], "nearest_slab_atoms_ang": ["O -1.92 -2.34 -1.21", "O 1.77 -2.46 -1.45", "O 3.69 1.02 -1.56", "O -3.84 0.70 -1.57", "In -2.16 1.82 -2.52", "In 1.69 1.97 -2.33", "In -0.11 -1.47 -2.31", "In 3.31 -1.08 -2.12", "O 1.41 -0.12 -2.96", "O -1.62 -0.26 -3.12", "In -3.48 -1.30 -2.42"]}, "heaped": {"shape": "three-dimensional", "raised_atoms": 1, "distances_between_neighbours_ang": [2.32, 2.32, 2.33, 2.34, 2.35, 2.43, 2.52, 2.59], "each_atom's_nearest_in_the_slab_ang": ["O 1.90", "O 1.88", "O 1.87", "O 3.96", "O 1.92"], "heights_over_the_clean_slab's_highest_atom_but_H_ang": [1.72, 1.68, 1.69, 3.54, 1.33], "largest_move_of_a_slab_atom_but_H_ang": 0.28, "bader_charge_e": 0.99, "atoms'_Hirshfeld_moments_muB": [0.0, 0.0, 0.0, 0.0, 0.0], "moment_of_the_cell_muB": 0.0, "work_function_eV": 3.86, "binding_within_the_cluster_lifted_off_and_frozen_eV": 8.8, "binding_of_that_frozen_cluster_to_the_slab_eV": 6.25, "distance_to_its_periodic_image_ang": 10.8, "atoms_from_its_middle_ang": ["Cu -0.31 1.15 -0.27", "Cu -1.77 -1.00 -0.31", "Cu 0.66 -0.97 -0.30", "Cu -0.58 -0.31 1.55", "Cu 2.00 1.13 -0.66"], "nearest_slab_atoms_ang": ["O 0.95 -1.71 -1.99", "O -2.58 -1.56 -1.91", "O -1.01 1.33 -2.03", "O 3.09 1.10 -2.24", "In 0.95 2.19 -2.79", "In -0.82 -0.61 -3.01", "In 2.61 -0.80 -3.16"]}}, "lone_adatom": {"binding_against_the_free_atom_eV": {"r²SCAN+rVV10": 2.86, "PBEsol": 3.03, "rev-vdW-DF2": 2.69}, "in_r²SCAN+rVV10": {"each_atom's_nearest_in_the_slab_ang": ["O 1.90, O 1.90"], "heights_over_the_clean_slab's_highest_atom_but_H_ang": [0.92], "largest_move_of_a_slab_atom_but_H_ang": 0.39, "bader_charge_e": 0.63, "atoms'_Hirshfeld_moments_muB": [0.0], "moment_of_the_cell_muB": 0.0, "work_function_eV": 4.15}}, "free_atom's_unpaired_electrons": {"r²SCAN+rVV10": 1.0, "PBEsol": 1.0, "rev-vdW-DF2": 1.0, "HSE06+D3(BJ)": 1.0}, "bulk_metal_cohesive_energy_eV": {"r²SCAN+rVV10": 4.14, "PBEsol": 4.08, "rev-vdW-DF2": 3.6}, "clean_slab_in_r²SCAN+rVV10": {"band_edges_from_the_vacuum_on_a_3x3_mesh_through_Gamma_eV": [-6.5, -5.1]}, "other_runs": "Those of the lone adatom, the clean slab and the other references are in this pair's record of two atoms, and each smaller cluster's in its own.", "notes_on_the_results": {"doubts": ["With 2 Cu a reacted structure lies lower in r²SCAN+rVV10, so the intact ones that the energies use are only metastable."]}, "run_times": ["relaxations with a learned potential, and not DFT, 5 runs (125 atoms): 1 to 20 s each on one shared H100.", "search for a cluster's structures on the learned potential PET-MAD-S v1.6.0 (125 atoms): 448 s on 8 vCPUs (Intel Xeon).", "search for a cluster's structures on the learned potential PET-OMat-S v1.0.0 (125 atoms): 366 s on 8 vCPUs (Intel Xeon).", "r²SCAN+rVV10 points of a first look at a cluster, in the DFT code, 12 runs (125 atoms): 206 to 1,069 s each on 8 vCPUs (AMD EPYC, AMD EPYC 9755, Intel Xeon).", "r²SCAN+rVV10 points of a first look at a cluster (first steps chosen on PET-MAD-S v1.6.0, corrected to them), in the DFT code, 6 runs (125 atoms): 300 to 529 s each on 8 vCPUs (AMD EPYC, AMD EPYC 9755, Intel Xeon).", "r²SCAN+rVV10 points of a first look at a cluster (first steps chosen on PET-OMat-S v1.0.0, corrected to them), in the DFT code, 6 runs (125 atoms): 196 to 630 s each on 8 vCPUs (AMD EPYC, AMD EPYC 9755, Intel Xeon).", "r²SCAN+rVV10 points that relax a cluster, in the DFT code, 3 runs (125 atoms): 184 to 478 s each on 8 vCPUs (AMD EPYC 9755, Intel Xeon).", "r²SCAN+rVV10 points that relax a cluster (first steps chosen on PET-MAD-S v1.6.0, corrected to them), in the DFT code, 2 runs (125 atoms): 234 to 288 s each on 8 vCPUs (AMD EPYC 9755).", "r²SCAN+rVV10 points that relax a cluster, with the search for lower states (first steps chosen on PET-OMat-S v1.0.0, corrected to them), in the DFT code (125 atoms): 1,072 s on 16 vCPUs (Intel Xeon).", "r²SCAN+rVV10 points that relax a cluster, with the search for lower states (first steps chosen on PET-MAD-S v1.6.0, corrected to them), in the DFT code (125 atoms): 1,835 s on 16 vCPUs (Intel Xeon 6975P-C).", "r²SCAN+rVV10 points that relax a cluster, with the search for lower states, in the DFT code (125 atoms): 1,398 s on 16 vCPUs (Intel Xeon).", "PBEsol points that relax a cluster, with the search for lower states (first steps chosen on PET-OMat-S v1.0.0, corrected to them), in the DFT code (125 atoms): 551 s on 16 vCPUs (Intel Xeon 6975P-C).", "rev-vdW-DF2 points that relax a cluster, with the search for lower states (first steps chosen on PET-OMat-S v1.0.0, corrected to them), in the DFT code (125 atoms): 1,126 s on 16 vCPUs (Intel Xeon).", "r²SCAN+rVV10 single points of a cluster lifted off its slab, with the search for lower states, in the DFT code, 2 runs (5 atoms): 73 to 161 s each on 8 vCPUs (AMD EPYC, Intel Xeon).", "PBEsol points that relax a cluster, with the search for lower states (first steps chosen on PET-MAD-S v1.6.0, corrected to them), in the DFT code (125 atoms): 865 s on 16 vCPUs (Intel Xeon 6975P-C).", "rev-vdW-DF2 points that relax a cluster, with the search for lower states (first steps chosen on PET-MAD-S v1.6.0, corrected to them), in the DFT code (125 atoms): 1,516 s on 16 vCPUs (Intel Xeon 6975P-C)."]}